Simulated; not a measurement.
{"material": "Pm-3m PbTiO₃(100) on P4/nmm NdOCl(001)", "family": "junctions of semiconductors and insulators", "design": {"substrate": "NdOCl", "film": "PbTiO3 Pm-3m", "fit": 1}, "method": "One abrupt interface between two stoichiometric slabs in vacuum, at 0 K, with the film strained to the substrate. Indices are on the axes of each space group's standard setting. Each crystal was relaxed beforehand in r²SCAN+rVV10 in VASP. The learned potential PET-MAD ranked its faces and endings, and with D3 chose the arrangement, and but for magnetic metals and some other magnets set the film's thinning and inner displacements and each slab's far face, which DFT holds as they are. r²SCAN+rVV10 in our DFT code (PAW, 480 eV, dipole correction) relaxed up to 6 Å on each side of the interface, and the same atoms of each slab alone, for up to three pairs of endings. The values are those of the pair with the highest work of separation less the cost of its two cuts, which is the potential's less what the bare slabs gain in DFT. Band edges are those of the unstrained bulk crystals in HSE06, plus any spin–orbit shift from r²SCAN in VASP, lined up by the atoms' potentials in each slab's middle, and followed to the interface along any field there.", "check_against_measurements": {"summary": "The valence offsets were compared with published measurements on 103 pairs, whatever face was measured, and the conduction offsets on 40, many of them derived from measured gaps. They were 0.91 and 0.93 eV off (root mean square). Half of the valence offsets were within 0.38 eV, but 19 missed by over 1 eV, and the worst by 3.9 eV. Sorted afterwards, those with a face that is said to be made neutral by a partly filled plane, or with a warning of a field, did no better than predicting no change, and those with a gap of over 6 eV were about 1.2 eV off. The work and the dipole are unchecked. About a fifth of the library was added after this comparison: most of its magnets, ordered alloys and semimetals, every crystal of over 24 atoms, and those with Pr, Nd or a noble gas.", "properties": {"valence offset": {"bar": "missed, with a mean error in a change of 0.92 eV, against a bar of 0.35 and 1.76 for predicting no change", "least_change_taken_as_resolved": "0.95 eV"}, "conduction offset": {"bar": "missed, with a mean error in a change of 0.70 eV, against a bar of 0.35 and 1.42 for predicting no change", "least_change_taken_as_resolved": "0.95 eV"}}}, "warnings": ["The 4f electrons of Nd are held in the core, as for a trivalent atom, by pslibrary's PAW files with an added f projector that was set by agreement with VASP.", "In real NdOCl, 4f levels can lie inside this gap, which may then be narrower by half an eV or more, and neither code has them.", "Nothing tests how far the two crystals would react in time, or whether this interface could be grown. Other faces, endings or oxygen contents can give very different values."], "substrate": {"formula": "NdOCl", "space_group": "P4/nmm", "lattice_lengths_A": [4.031, 4.031, 6.765], "face": "(001)", "cells_in_the_ending": 1, "outer_planes_before_relaxing": "Cl, Nd at 1.3 Å, O₂ at 2.5 Å", "on_the_relaxed_bare_face": "each element's outermost atom lies at a depth of 0.0 Å for Cl, 1.4 Å for Nd and 2.6 Å for O", "hse06_gap_eV": 5.94, "r2scan_rvv10_gap_without_spin_orbit_coupling_eV": 5.06, "spin_orbit_coupling_included": true, "bare_ionisation_energy_eV": 8.0, "bare_electron_affinity_eV": 2.06}, "film": {"formula": "PbTiO3", "space_group": "Pm-3m", "lattice_lengths_A": [3.93, 3.93, 3.93], "face": "(100)", "cells_in_the_ending": 1, "outer_planes_before_relaxing": "TiO₂, PbO at 2.0 Å", "on_the_relaxed_bare_face": "each element's outermost atom lies at a depth of 0.0 Å for O, 0.1 Å for Ti and 1.8 Å for Pb", "note": "The lattice lengths are the unstrained crystal's, and the bare levels the strained film's.", "hse06_gap_eV": 2.71, "r2scan_rvv10_gap_without_spin_orbit_coupling_eV": 1.91, "spin_orbit_coupling_included": true, "bare_ionisation_energy_eV": 6.22, "bare_electron_affinity_eV": 3.51}, "fit": "1 cell of PbTiO₃(100) on 1 of NdOCl(001), with [001] along [100], in 16.3 Å² and 43 atoms; the film is strained by +2.6% and +2.6% in the plane and −1.7% along its normal", "values": {"valence_offset_eV": 2.61, "conduction_offset_eV": -0.63, "work_of_separation_J_per_m2": 0.65, "shortest_distance_across_A": 2.66, "interface_dipole_eV": 0.83, "alignment": "straddling (type I), with the lower conduction edge in PbTiO₃ and the higher valence edge in PbTiO₃"}, "standard_errors": {}, "definitions": {"valence_offset_eV": "The film's valence edge less the substrate's.", "conduction_offset_eV": "The film's conduction edge less the substrate's.", "work_of_separation_J_per_m2": "The energy to part the interface into two relaxed slabs, with the film still strained.", "shortest_distance_across_A": "The shortest distance between an atom of the substrate and one of the film.", "interface_dipole_eV": "How far joining raises the film's levels against the substrate's, from where a common vacuum level puts them."}, "search": ["the learned potential PET-MAD, with D3's dispersion, relaxed 32 placings of 2 pairs of endings, and has a work of separation of 0.80 J/m² for this one", "NdOCl ends, before relaxing and in one cell of its face, in Cl, Nd at 1.3 Å, O₂ at 2.5 Å", "PbTiO₃ ends, before relaxing and in one cell of its face, in TiO₂, PbO at 2.0 Å", "the potential has no spin, and was given La in place of Nd"], "other_endings": ["in the same DFT with PbTiO₃ ending in PbO, TiO₂ at 2.0 Å, which ranks 0.40 J/m² behind: valence offset +2.69 eV, conduction offset −0.54 eV, dipole +0.10 eV and work of separation 0.27 J/m², with a bare ionisation energy of 5.41 eV for PbTiO₃ and Pb–Cl nearest across (its joined cell's furthest atom, of Pb, moved 0.44 Å)"], "bonding": "shortest distance across 2.66 Å (Ti–Cl, the film's atom first); contacts within 1.17 times their covalent radii and 0.7 Å of both atoms' shortest: Ti–Cl 6.2 per nm² at 2.66 Å", "structure": {"cell_A": [[4.031, 0.0, 0.0], [0.0, 4.031, 0.0], [0.0, 0.0, 51.84]], "symbols": "Cl Nd O O Nd Cl Cl Nd O O Nd Cl Cl Nd O O Nd Cl Pb O Ti O O Pb O Ti O O Pb O Ti O O Pb O Ti O O Pb O Ti O O", "substrate_atoms": 18, "positions_from_the_learned_potential_A": [[2.02, 0.0, 6.53], [0.0, 2.02, 7.97], [0.0, 0.0, 9.21], [2.02, 2.02, 9.21], [2.02, 0.0, 10.45], [0.0, 2.02, 11.84], [2.02, 0.0, 13.57], [0.0, 2.02, 14.9], [0.0, 0.0, 16.09], [2.02, 2.02, 16.09], [2.02, 0.0, 17.28], [0.0, 2.02, 18.61], [2.02, 0.0, 20.34], [0.0, 2.01, 21.71], [0.01, 0.0, 22.96], [2.02, 2.01, 22.96], [2.02, 4.03, 24.2], [0.0, 2.02, 25.48], [2.29, 0.38, 45.25], [3.83, 2.02, 45.31], [0.05, 2.22, 43.48], [3.83, 0.04, 43.45], [1.88, 1.99, 43.45], [2.13, 0.28, 41.43], [3.86, 2.02, 41.49], [3.95, 2.1, 39.56], [3.95, 0.09, 39.56], [1.93, 2.1, 39.56], [1.93, 0.09, 37.63], [3.95, 2.1, 37.63], [3.95, 2.1, 35.7], [3.95, 0.09, 35.7], [1.93, 2.1, 35.7], [1.93, 0.09, 33.76], [3.95, 2.1, 33.76], [3.82, 2.21, 31.86], [4.0, 0.04, 31.86], [1.99, 2.07, 31.86], [1.72, 0.25, 29.76], [4.03, 2.03, 29.89], [3.8, 2.23, 28.07], [3.99, 0.02, 27.98], [2.0, 2.06, 27.97]], "relaxed_positions_A": [[2.02, 0.0, 6.53], [0.0, 2.02, 7.97], [0.0, 0.0, 9.21], [2.02, 2.02, 9.21], [2.02, 0.0, 10.45], [0.0, 2.02, 11.84], [2.02, 0.0, 13.57], [0.0, 2.02, 14.9], [0.0, 0.0, 16.09], [2.02, 2.02, 16.09], [2.02, 0.0, 17.28], [0.0, 2.02, 18.61], [2.02, 0.0, 20.34], [-0.0, 2.02, 21.67], [0.0, 0.0, 22.86], [2.01, 2.02, 22.86], [2.02, 4.03, 24.06], [0.0, 2.01, 25.35], [2.29, 0.39, 45.17], [3.82, 2.02, 45.23], [0.04, 2.23, 43.4], [3.83, 0.04, 43.37], [1.87, 1.99, 43.37], [2.12, 0.28, 41.36], [3.86, 2.03, 41.41], [3.94, 2.11, 39.48], [3.94, 0.09, 39.48], [1.92, 2.11, 39.48], [1.92, 0.09, 37.55], [3.94, 2.11, 37.55], [3.94, 2.11, 35.62], [3.94, 0.09, 35.62], [1.92, 2.11, 35.62], [1.92, 0.09, 33.68], [3.94, 2.11, 33.68], [3.82, 2.22, 31.78], [3.98, 0.03, 31.77], [1.98, 2.06, 31.77], [1.75, 0.26, 29.68], [4.02, 2.02, 29.81], [3.81, 2.23, 27.99], [3.99, 0.01, 27.89], [2.0, 2.06, 27.88]], "largest_force_eV_per_A": 0.064}, "run_times": ["structure search with the learned potential PET-MAD and D3 (43 atoms): 165 s on 16 vCPUs (AMD EPYC).", "r²SCAN+rVV10 potentials and edges of a bulk crystal in our DFT code, 2 runs (5 to 6 atoms): 5 to 7 s each on 16 vCPUs (AMD EPYC).", "HSE06 band edges of a bulk crystal in our DFT code (6 atoms): 30 s on 16 vCPUs (Intel Xeon).", "HSE06 band edges of a bulk crystal in our DFT code (5 atoms): 5 s on 16 vCPUs (AMD EPYC).", "r²SCAN+rVV10 relaxation of a slab in our DFT code, 5 runs (18 to 43 atoms): 22 to 203 s each on 16 vCPUs (AMD EPYC, Intel Xeon).", "r²SCAN+rVV10 single point of a slab in our DFT code, 5 runs (18 to 43 atoms): 9 to 58 s each on 16 vCPUs (AMD EPYC, Intel Xeon)."]}